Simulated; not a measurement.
{"material": "P-3m1 HfSe₂(0001) on Pnma SrCO₃(100)", "family": "junctions of semiconductors and insulators", "design": {"substrate": "SrCO3", "film": "HfSe2", "fit": 1}, "method": "One abrupt interface between two stoichiometric slabs in vacuum, at 0 K, with the film strained to the substrate. Indices are on the axes of each space group's standard setting. Each crystal was relaxed beforehand in r²SCAN+rVV10 in VASP. The learned potential PET-MAD ranked its faces and endings, and with D3 chose the arrangement, and but for magnetic metals and some other magnets set the film's thinning and inner displacements and each slab's far face, which DFT holds as they are. r²SCAN+rVV10 in our DFT code (PAW, 480 eV, dipole correction) relaxed up to 6 Å on each side of the interface, and the same atoms of each slab alone, for up to three pairs of endings. The values are those of the pair with the highest work of separation less the cost of its two cuts, which is the potential's less what the bare slabs gain in DFT. Band edges are those of the unstrained bulk crystals in HSE06, plus any spin–orbit shift from r²SCAN in VASP, lined up by the atoms' potentials in each slab's middle, and followed to the interface along any field there.", "check_against_measurements": {"summary": "The valence offsets were compared with published measurements on 103 pairs, whatever face was measured, and the conduction offsets on 40, many of them derived from measured gaps. They were 0.91 and 0.93 eV off (root mean square). Half of the valence offsets were within 0.38 eV, but 19 missed by over 1 eV, and the worst by 3.9 eV. Sorted afterwards, those with a face that is said to be made neutral by a partly filled plane, or with a warning of a field, did no better than predicting no change, and those with a gap of over 6 eV were about 1.2 eV off. The work and the dipole are unchecked. About a fifth of the library was added after this comparison: most of its magnets, ordered alloys and semimetals, every crystal of over 24 atoms, and those with Pr, Nd or a noble gas.", "properties": {"valence offset": {"bar": "missed, with a mean error in a change of 0.92 eV, against a bar of 0.35 and 1.76 for predicting no change", "least_change_taken_as_resolved": "0.95 eV"}, "conduction offset": {"bar": "missed, with a mean error in a change of 0.70 eV, against a bar of 0.35 and 1.42 for predicting no change", "least_change_taken_as_resolved": "0.95 eV"}}}, "warnings": ["Nothing tests how far the two crystals would react in time, or whether this interface could be grown. Other faces, endings or oxygen contents can give very different values."], "substrate": {"formula": "SrCO3", "space_group": "Pnma", "lattice_lengths_A": [5.914, 5.107, 8.407], "face": "(100)", "cells_in_the_ending": 1, "outer_planes_before_relaxing": "CO₃, Sr₂ at 1.0 Å, CO₃ at 1.9 Å, CO₃ at 3.0 Å", "on_the_relaxed_bare_face": "each element's outermost atom lies at a depth of 0.0 Å for C, 0.0 Å for O and 0.8 Å for Sr", "hse06_gap_eV": 6.4, "r2scan_rvv10_gap_without_spin_orbit_coupling_eV": 5.05, "spin_orbit_coupling_included": true, "bare_ionisation_energy_eV": 7.28, "bare_electron_affinity_eV": 0.88}, "film": {"formula": "HfSe2", "space_group": "P-3m1", "lattice_lengths_A": [3.755, 3.755, 6.19], "face": "(0001)", "cells_in_the_ending": 1, "outer_planes_before_relaxing": "Se, Hf at 1.6 Å", "on_the_relaxed_bare_face": "each element's outermost atom lies at a depth of 0.0 Å for Se and 1.6 Å for Hf", "note": "The lattice lengths are the unstrained crystal's, and the bare levels the strained film's.", "hse06_gap_eV": 1.0, "r2scan_rvv10_gap_without_spin_orbit_coupling_eV": 0.78, "spin_orbit_coupling_included": true, "bare_ionisation_energy_eV": 5.88, "bare_electron_affinity_eV": 4.88}, "fit": "7 cells of HfSe₂(0001) on 2 of SrCO₃(100), with [1-540] along [011], in 85.9 Å² and 224 atoms; the film is strained by +2.8% and −2.3% in the plane and −0.1% along its normal", "values": {"valence_offset_eV": 1.25, "conduction_offset_eV": -4.15, "work_of_separation_J_per_m2": 0.25, "shortest_distance_across_A": 2.96, "interface_dipole_eV": -0.14, "alignment": "straddling (type I), with the lower conduction edge in HfSe₂ and the higher valence edge in HfSe₂"}, "standard_errors": {}, "definitions": {"valence_offset_eV": "The film's valence edge less the substrate's.", "conduction_offset_eV": "The film's conduction edge less the substrate's.", "work_of_separation_J_per_m2": "The energy to part the interface into two relaxed slabs, with the film still strained.", "shortest_distance_across_A": "The shortest distance between an atom of the substrate and one of the film.", "interface_dipole_eV": "How far joining raises the film's levels against the substrate's, from where a common vacuum level puts them."}, "search": ["the learned potential PET-MAD, with D3's dispersion, relaxed 32 placings, and has a work of separation of 0.27 J/m² for this one", "SrCO₃ ends, before relaxing and in one cell of its face, in CO₃, Sr₂ at 1.0 Å, CO₃ at 1.9 Å, CO₃ at 3.0 Å", "HfSe₂ ends, before relaxing and in one cell of its face, in Se, Hf at 1.6 Å"], "other_endings": [], "bonding": "shortest distance across 2.96 Å (Se–C, the film's atom first); contacts within 1.17 times their covalent radii and 0.7 Å of both atoms' shortest: Se–Sr 1.2 per nm² at 3.67 Å", "structure": {"cell_A": [[5.107, 8.407, 0.0], [-5.107, 8.407, 0.0], [0.0, 0.0, 57.6]], "symbols": "C O O O Sr Sr O O O C C O O O Sr Sr O O O C C O O O Sr Sr O O O C C O O O Sr Sr O O O C C O O O Sr Sr O O O C C O O O Sr Sr O O O C C O O O Sr Sr O O O C C O O O Sr Sr O O O C C O O O Sr Sr O O O C C O O O Sr Sr O O O C C O O O Sr Sr O O O C C O O O Sr Sr O O O C C O O O Sr Sr O O O C C O O O Sr Sr O O O C Se Hf Se Se Hf Se Se Hf Se Se Hf Se Se Hf Se Se Hf Se Se Hf Se Se Hf Se Se Hf Se Se Hf Se Se Hf Se Se Hf Se Se Hf Se Se Hf Se Se Hf Se Se Hf Se Se Hf Se Se Hf Se Se Hf Se Se Hf Se Se Hf Se Se Hf Se Se Hf Se Se Hf Se Se Hf Se Se Hf Se Se Hf Se Se Hf Se", "substrate_atoms": 140, "positions_from_the_learned_potential_A": [[1.28, 2.13, 6.87], [0.17, 2.79, 6.91], [-2.72, 11.2, 6.94], [-3.82, 9.25, 6.87], [1.28, 4.83, 7.88], [-1.28, 9.29, 7.71], [-1.28, 13.41, 8.67], [-0.16, 15.33, 8.59], [2.72, 6.92, 8.58], [-1.28, 14.69, 8.63], [1.28, 2.18, 9.8], [0.16, 1.54, 9.79], [-2.72, 9.94, 9.8], [1.28, 3.46, 9.91], [1.28, 7.73, 10.63], [-1.28, 11.92, 10.77], [3.83, 7.68, 11.57], [-0.16, 14.15, 11.64], [2.72, 5.75, 11.64], [3.83, 6.4, 11.64], [-3.83, 10.43, 12.72], [0.16, 2.68, 12.72], [-2.71, 11.08, 12.72], [-3.83, 9.15, 12.78], [1.28, 4.91, 13.63], [-1.28, 9.11, 13.71], [-1.28, 13.35, 14.56], [-0.16, 15.29, 14.62], [2.71, 6.88, 14.62], [-1.28, 14.64, 14.63], [1.28, 2.18, 15.68], [0.16, 1.53, 15.68], [-2.71, 9.93, 15.68], [1.28, 3.46, 15.74], [1.28, 7.7, 16.59], [-1.28, 11.91, 16.67], [3.83, 7.67, 17.52], [-0.16, 14.14, 17.58], [2.71, 5.73, 17.58], [3.83, 6.38, 17.58], [-3.83, 10.43, 18.63], [0.16, 2.68, 18.63], [-2.71, 11.08, 18.63], [-3.83, 9.15, 18.69], [1.28, 4.91, 19.55], [-1.28, 9.11, 19.63], [-1.28, 13.35, 20.48], [-0.16, 15.29, 20.54], [2.71, 6.88, 20.54], [-1.28, 14.64, 20.54], [1.28, 2.19, 21.61], [0.16, 1.54, 21.61], [-2.72, 9.94, 21.62], [1.28, 3.47, 21.68], [1.28, 7.71, 22.51], [-1.28, 11.91, 22.63], [3.83, 7.67, 23.36], [-0.16, 14.15, 23.46], [2.72, 5.73, 23.39], [3.83, 6.38, 23.43], [-3.83, 10.44, 24.62], [0.17, 2.67, 24.64], [-2.71, 11.08, 24.64], [-3.83, 9.15, 24.66], [1.26, 4.98, 25.47], [-1.26, 9.02, 25.48], [-1.33, 13.4, 26.27], [-0.2, 15.33, 26.33], [2.7, 6.94, 26.11], [3.8, 6.27, 26.26], [1.28, 10.54, 6.87], [0.17, 11.19, 6.91], [2.39, 11.2, 6.94], [1.28, 9.25, 6.87], [1.28, 13.23, 7.88], [3.83, 9.29, 7.71], [-1.28, 5.0, 8.67], [-0.16, 6.92, 8.59], [-2.39, 6.92, 8.58], [-1.28, 6.29, 8.63], [1.28, 10.58, 9.8], [0.16, 9.95, 9.79], [2.39, 9.94, 9.8], [1.28, 11.87, 9.91], [-3.83, 7.73, 10.63], [-1.28, 3.51, 10.77], [-1.28, 7.68, 11.57], [-0.16, 5.75, 11.64], [-2.39, 5.75, 11.64], [-1.28, 6.4, 11.64], [1.28, 10.43, 12.72], [0.16, 11.08, 12.72], [2.4, 11.08, 12.72], [1.28, 9.15, 12.78], [1.28, 13.31, 13.63], [3.83, 9.11, 13.71], [-1.28, 4.94, 14.56], [-0.16, 6.88, 14.62], [-2.4, 6.88, 14.62], [-1.28, 6.23, 14.63], [1.28, 10.58, 15.68], [0.16, 9.93, 15.68], [2.4, 9.93, 15.68], [1.28, 11.87, 15.74], [-3.83, 7.7, 16.59], [-1.28, 3.5, 16.67], [-1.28, 7.67, 17.52], [-0.16, 5.73, 17.58], [-2.4, 5.73, 17.58], [-1.28, 6.38, 17.58], [1.28, 10.43, 18.63], [0.16, 11.08, 18.63], [2.4, 11.08, 18.63], [1.28, 9.15, 18.69], [1.28, 13.31, 19.55], [3.83, 9.11, 19.63], [-1.28, 4.94, 20.48], [-0.16, 6.88, 20.54], [-2.4, 6.88, 20.54], [-1.28, 6.23, 20.54], [1.28, 10.59, 21.61], [0.16, 9.95, 21.61], [2.39, 9.94, 21.61], [1.28, 11.87, 21.68], [-3.83, 7.71, 22.51], [-1.28, 3.51, 22.63], [-1.28, 7.67, 23.39], [-0.17, 5.74, 23.42], [-2.4, 5.74, 23.43], [-1.28, 6.38, 23.44], [1.27, 10.47, 24.62], [0.16, 11.11, 24.66], [2.39, 11.11, 24.64], [1.27, 9.18, 24.64], [1.25, 13.43, 25.52], [3.83, 9.04, 25.45], [-1.3, 4.98, 26.19], [-0.17, 6.9, 26.25], [-2.39, 6.93, 26.29], [-1.29, 6.26, 26.26], [-1.88, 13.46, 50.73], [-0.4, 15.04, 49.18], [0.35, 13.03, 47.64], [-1.81, 13.41, 44.54], [-0.33, 14.99, 42.99], [0.41, 12.98, 41.44], [-1.81, 13.41, 38.36], [-0.33, 14.99, 36.8], [0.41, 12.98, 35.25], [-1.7, 13.34, 32.15], [-0.26, 14.96, 30.58], [0.52, 12.94, 29.03], [1.03, 11.06, 50.73], [2.52, 12.64, 49.18], [3.27, 10.63, 47.64], [1.1, 11.0, 44.54], [-2.52, 4.18, 42.99], [3.33, 10.57, 41.44], [1.1, 11.0, 38.36], [-2.52, 4.18, 36.8], [3.33, 10.57, 35.25], [1.17, 10.95, 32.13], [-2.43, 4.13, 30.62], [3.42, 10.53, 29.01], [-2.61, 9.86, 50.73], [-1.13, 11.43, 49.18], [-0.38, 9.42, 47.64], [-2.54, 9.8, 44.54], [-1.06, 11.39, 42.99], [-0.32, 9.37, 41.44], [-2.54, 9.8, 38.36], [-1.06, 11.39, 36.8], [-0.32, 9.37, 35.25], [-2.45, 9.78, 32.13], [-0.97, 11.35, 30.56], [-0.25, 9.31, 29.01], [0.3, 7.45, 50.73], [1.79, 9.03, 49.18], [2.54, 7.02, 47.64], [0.38, 7.4, 44.54], [1.85, 8.99, 42.99], [2.6, 6.97, 41.44], [0.38, 7.4, 38.36], [1.85, 8.99, 36.8], [2.6, 6.97, 35.25], [0.45, 7.39, 32.16], [1.94, 8.93, 30.59], [2.66, 6.91, 29.11], [-3.34, 6.25, 50.73], [-1.86, 7.83, 49.18], [-1.11, 5.82, 47.64], [-3.27, 6.2, 44.54], [-1.79, 7.79, 42.99], [-1.05, 5.77, 41.44], [-3.27, 6.2, 38.36], [-1.79, 7.79, 36.8], [-1.05, 5.77, 35.25], [-3.21, 6.15, 32.15], [-1.73, 7.73, 30.61], [-0.94, 5.71, 29.15], [-0.42, 3.85, 50.73], [1.06, 5.43, 49.18], [1.81, 3.42, 47.64], [-0.35, 3.8, 44.54], [1.12, 5.39, 42.99], [1.87, 3.37, 41.44], [-0.35, 3.8, 38.36], [1.12, 5.39, 36.8], [1.87, 3.37, 35.25], [-0.28, 3.72, 32.16], [1.21, 5.34, 30.67], [1.95, 3.35, 29.02], [3.95, 8.65, 50.73], [0.33, 1.83, 49.18], [-4.02, 8.22, 47.64], [4.02, 8.6, 44.54], [0.4, 1.78, 42.99], [-3.96, 8.17, 41.44], [4.02, 8.6, 38.36], [0.4, 1.78, 36.8], [-3.96, 8.17, 35.25], [4.11, 8.57, 32.13], [0.5, 1.72, 30.58], [-3.87, 8.12, 29.04]], "relaxed_positions_A": [[1.28, 2.13, 6.87], [0.17, 2.79, 6.91], [-2.72, 11.2, 6.94], [-3.82, 9.25, 6.87], [1.28, 4.83, 7.88], [-1.28, 9.29, 7.71], [-1.28, 13.41, 8.67], [-0.16, 15.33, 8.59], [2.72, 6.92, 8.58], [-1.28, 14.69, 8.63], [1.28, 2.18, 9.8], [0.16, 1.54, 9.79], [-2.72, 9.94, 9.8], [1.28, 3.46, 9.91], [1.28, 7.73, 10.63], [-1.28, 11.92, 10.77], [3.83, 7.68, 11.57], [-0.16, 14.15, 11.64], [2.72, 5.75, 11.64], [3.83, 6.4, 11.64], [-3.83, 10.43, 12.72], [0.16, 2.68, 12.72], [-2.71, 11.08, 12.72], [-3.83, 9.15, 12.78], [1.28, 4.91, 13.63], [-1.28, 9.11, 13.71], [-1.28, 13.35, 14.56], [-0.16, 15.29, 14.62], [2.71, 6.88, 14.62], [-1.28, 14.64, 14.63], [1.28, 2.18, 15.68], [0.16, 1.53, 15.68], [-2.71, 9.93, 15.68], [1.28, 3.46, 15.74], [1.28, 7.7, 16.59], [-1.28, 11.91, 16.67], [3.83, 7.67, 17.52], [-0.16, 14.14, 17.58], [2.71, 5.73, 17.58], [3.83, 6.38, 17.58], [-3.83, 10.43, 18.63], [0.16, 2.68, 18.63], [-2.71, 11.08, 18.63], [-3.83, 9.15, 18.69], [1.28, 4.91, 19.55], [-1.28, 9.11, 19.63], [-1.28, 13.35, 20.48], [-0.16, 15.29, 20.54], [2.71, 6.88, 20.54], [-1.28, 14.64, 20.54], [1.27, 2.19, 21.61], [0.16, 1.54, 21.61], [-2.72, 9.95, 21.61], [1.28, 3.47, 21.68], [1.28, 7.71, 22.49], [-1.27, 11.91, 22.62], [3.83, 7.67, 23.35], [-0.16, 14.15, 23.45], [2.72, 5.73, 23.39], [3.83, 6.38, 23.42], [-3.83, 10.44, 24.61], [0.17, 2.68, 24.62], [-2.71, 11.08, 24.63], [-3.83, 9.15, 24.64], [1.27, 5.0, 25.44], [-1.26, 9.02, 25.45], [-1.32, 13.4, 26.28], [-0.2, 15.34, 26.34], [2.7, 6.94, 26.13], [3.8, 6.27, 26.27], [1.28, 10.54, 6.87], [0.17, 11.19, 6.91], [2.39, 11.2, 6.94], [1.28, 9.25, 6.87], [1.28, 13.23, 7.88], [3.83, 9.29, 7.71], [-1.28, 5.0, 8.67], [-0.16, 6.92, 8.59], [-2.39, 6.92, 8.58], [-1.28, 6.29, 8.63], [1.28, 10.58, 9.8], [0.16, 9.95, 9.79], [2.39, 9.94, 9.8], [1.28, 11.87, 9.91], [-3.83, 7.73, 10.63], [-1.28, 3.51, 10.77], [-1.28, 7.68, 11.57], [-0.16, 5.75, 11.64], [-2.39, 5.75, 11.64], [-1.28, 6.4, 11.64], [1.28, 10.43, 12.72], [0.16, 11.08, 12.72], [2.4, 11.08, 12.72], [1.28, 9.15, 12.78], [1.28, 13.31, 13.63], [3.83, 9.11, 13.71], [-1.28, 4.94, 14.56], [-0.16, 6.88, 14.62], [-2.4, 6.88, 14.62], [-1.28, 6.23, 14.63], [1.28, 10.58, 15.68], [0.16, 9.93, 15.68], [2.4, 9.93, 15.68], [1.28, 11.87, 15.74], [-3.83, 7.7, 16.59], [-1.28, 3.5, 16.67], [-1.28, 7.67, 17.52], [-0.16, 5.73, 17.58], [-2.4, 5.73, 17.58], [-1.28, 6.38, 17.58], [1.28, 10.43, 18.63], [0.16, 11.08, 18.63], [2.4, 11.08, 18.63], [1.28, 9.15, 18.69], [1.28, 13.31, 19.55], [3.83, 9.11, 19.63], [-1.28, 4.94, 20.48], [-0.16, 6.88, 20.54], [-2.4, 6.88, 20.54], [-1.28, 6.23, 20.54], [1.28, 10.59, 21.61], [0.16, 9.95, 21.61], [2.39, 9.95, 21.61], [1.27, 11.88, 21.68], [-3.83, 7.71, 22.49], [-1.28, 3.51, 22.62], [-1.28, 7.67, 23.37], [-0.17, 5.74, 23.41], [-2.4, 5.75, 23.43], [-1.28, 6.38, 23.43], [1.27, 10.47, 24.62], [0.15, 11.11, 24.66], [2.39, 11.11, 24.64], [1.27, 9.18, 24.62], [1.26, 13.44, 25.49], [3.83, 9.03, 25.41], [-1.29, 4.98, 26.19], [-0.16, 6.91, 26.26], [-2.39, 6.92, 26.3], [-1.28, 6.26, 26.27], [-1.87, 13.47, 50.74], [-0.39, 15.05, 49.19], [0.37, 13.04, 47.65], [-1.8, 13.41, 44.55], [-0.32, 15.0, 43.0], [0.43, 12.99, 41.44], [-1.8, 13.41, 38.36], [-0.32, 15.0, 36.81], [0.43, 12.99, 35.26], [-1.7, 13.34, 32.17], [-0.26, 14.96, 30.59], [0.52, 12.93, 29.05], [1.05, 11.07, 50.74], [2.53, 12.64, 49.19], [3.29, 10.63, 47.65], [1.12, 11.01, 44.55], [-2.51, 4.19, 43.0], [3.35, 10.58, 41.44], [1.12, 11.01, 38.36], [-2.51, 4.19, 36.81], [3.35, 10.58, 35.26], [1.18, 10.95, 32.16], [-2.43, 4.14, 30.64], [3.41, 10.53, 29.03], [-2.6, 9.86, 50.74], [-1.12, 11.44, 49.19], [-0.36, 9.43, 47.65], [-2.53, 9.81, 44.55], [-1.05, 11.4, 43.0], [-0.3, 9.38, 41.44], [-2.53, 9.81, 38.36], [-1.05, 11.4, 36.81], [-0.3, 9.38, 35.26], [-2.45, 9.77, 32.15], [-0.98, 11.35, 30.58], [-0.24, 9.31, 29.03], [0.32, 7.46, 50.74], [1.8, 9.04, 49.19], [2.56, 7.03, 47.65], [0.39, 7.41, 44.55], [1.87, 9.0, 43.0], [2.62, 6.98, 41.44], [0.39, 7.41, 38.36], [1.87, 9.0, 36.81], [2.62, 6.98, 35.26], [0.45, 7.38, 32.19], [1.94, 8.93, 30.62], [2.66, 6.91, 29.11], [-3.33, 6.26, 50.74], [-1.85, 7.84, 49.19], [-1.09, 5.83, 47.65], [-3.26, 6.21, 44.55], [-1.78, 7.8, 43.0], [-1.03, 5.78, 41.44], [-3.26, 6.21, 38.36], [-1.78, 7.8, 36.81], [-1.03, 5.78, 35.26], [-3.21, 6.16, 32.17], [-1.73, 7.74, 30.63], [-0.94, 5.71, 29.15], [-0.41, 3.86, 50.74], [1.07, 5.44, 49.19], [1.83, 3.43, 47.65], [-0.34, 3.81, 44.55], [1.14, 5.39, 43.0], [1.89, 3.38, 41.44], [-0.34, 3.81, 38.36], [1.14, 5.39, 36.81], [1.89, 3.38, 35.26], [-0.27, 3.71, 32.19], [1.2, 5.34, 30.68], [1.95, 3.34, 29.04], [3.97, 8.66, 50.74], [0.34, 1.84, 49.19], [-4.01, 8.23, 47.65], [4.04, 8.61, 44.55], [0.41, 1.79, 43.0], [-3.95, 8.18, 41.44], [4.04, 8.61, 38.36], [0.41, 1.79, 36.81], [-3.95, 8.18, 35.26], [4.11, 8.56, 32.16], [0.49, 1.73, 30.6], [-3.87, 8.12, 29.05]], "largest_force_eV_per_A": 0.05}, "run_times": ["structure search with the learned potential PET-MAD and D3 (224 atoms): 870 s on 16 vCPUs (AMD EPYC).", "r²SCAN+rVV10 potentials and edges of a bulk crystal in our DFT code, 2 runs (3 to 20 atoms): 3 to 7 s each on 16 vCPUs (AMD EPYC).", "HSE06 band edges of a bulk crystal in our DFT code, 2 runs (3 to 20 atoms): 6 to 9 s each on 16 vCPUs (AMD EPYC).", "r²SCAN+rVV10 relaxation of a slab in our DFT code, 3 runs (84 to 224 atoms): 123 to 1,004 s each on 16 vCPUs (Intel Xeon).", "r²SCAN+rVV10 single point of a slab in our DFT code (224 atoms): 420 s on 60 vCPUs (Intel Xeon).", "r²SCAN+rVV10 single point of a slab in our DFT code, 2 runs (84 to 140 atoms): 140 to 161 s each on 16 vCPUs (AMD EPYC, Intel Xeon)."]}